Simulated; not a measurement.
{"series": "Ions by the loss of H from CHₙF, in the gas", "what_changes": "the number of H ligands, n", "about": "These values are gathered from the members' own records, and the series may have further members that aren't given here. A pair of members is compared in the methods that have both. The methods disagree on it if two put it in opposite orders, each by more than any stated margin, and it's otherwise too close to tell if one is within that margin. Signs are counted likewise. A percentage is null where the mean size is within the margin. Agreement between methods doesn't show that they're right.", "quantities": [{"quantity": "the threshold at 0 K of dissociative attachment, with the electron on what is lost, in eV", "methods_and_checks": ["A threshold is the least energy that an electron has to bring for the parts at rest, with no barrier or resonance calculated, and a negative one means that the step gives out energy. Single points in PySCF, in a triple-zeta basis with diffuse functions (quadruple zeta for CCSD(T)), on ωB97X-D3(BJ) structures, with a shared spin–orbit shift and, unless the value is vertical, zero-point energy. A member may never have been made. Each ion has the lowest form that any start reached. Other isomers weren't searched for, and may lie lower. Thresholds of attachment aren't checked against measurements."], "members": [{"member": "e⁻ + CH2F → CHF + H⁻", "ωB97M-V": 3.22, "PBE0-D3(BJ)": 3.66, "r²SCAN-D4": 3.57, "B2GP-PLYP-D3(BJ)": 3.6, "CCSD(T)": 3.27}, {"member": "e⁻ + CH3F → CH2F + H⁻", "ωB97M-V": 3.51, "PBE0-D3(BJ)": 3.54, "r²SCAN-D4": 3.38, "B2GP-PLYP-D3(BJ)": 3.69, "CCSD(T)": 3.57}], "agreement": {"margin": 0.05, "all methods": {"on_each_member's_sign": {"agree": 2, "disagree": 0}, "on_each_pair's_order": {"agree": 0, "disagree": 1}}, "PBE0-D3(BJ) against ωB97M-V": {"on_each_member's_sign": {"agree": 2, "disagree": 0}, "on_each_pair's_order": {"agree": 0, "disagree": 1}, "mean_difference": 0.235, "mean_absolute_difference_as_percent_of_the_mean_size": 7.0, "mean_absolute_difference_in_changes_between_members_as_percent_of_their_mean_size": 141.4}, "r²SCAN-D4 against ωB97M-V": {"on_each_member's_sign": {"agree": 2, "disagree": 0}, "on_each_pair's_order": {"agree": 0, "disagree": 1}, "mean_difference": 0.11, "mean_absolute_difference_as_percent_of_the_mean_size": 7.1, "mean_absolute_difference_in_changes_between_members_as_percent_of_their_mean_size": 165.5}, "B2GP-PLYP-D3(BJ) against ωB97M-V": {"on_each_member's_sign": {"agree": 2, "disagree": 0}, "on_each_pair's_order": {"agree": 1, "disagree": 0}, "mean_difference": 0.28, "mean_absolute_difference_as_percent_of_the_mean_size": 8.3, "mean_absolute_difference_in_changes_between_members_as_percent_of_their_mean_size": 69.0}, "CCSD(T) against ωB97M-V": {"on_each_member's_sign": {"agree": 2, "disagree": 0}, "on_each_pair's_order": {"agree": 1, "disagree": 0}, "mean_difference": 0.055, "mean_absolute_difference_as_percent_of_the_mean_size": 1.6, "mean_absolute_difference_in_changes_between_members_as_percent_of_their_mean_size": 3.4}}}]}